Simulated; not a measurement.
{"formula": "Cs2AgLuBr6", "space_group": "Fm-3m", "property": "effective masses", "method": {"name": "r²SCAN+rVV10 without spin–orbit coupling or phonons, as the bare bands' conductivity masses, averaged over each edge's carriers at 300 K", "program": "The DFT code and BoltzTraP2 26.3.1", "known_error": "In our tests against HSE06 with spin–orbit coupling, r²SCAN's mean masses were 8% off for the electrons of 12 semiconductors and 13% off for the holes of nine, which were mostly too light."}, "notes": ["The distance to the next band is the least at one k-point, among the states within 0.1 eV of the edge.", "Spin–orbit coupling splits a degenerate valence top, and in our tests on nine cubic crystals made the holes' density-of-states mass 1.8 times lighter.", "The remaining notes are on the crystal's structure and ground state.", "r²SCAN+rVV10 puts Cu's and Ag's filled d levels too high, so such a compound's gap is typically 1 to 2 eV too narrow, and can close."], "structure": {"cell": {"a": 11.064}, "sites": [["Cs", "8c", 0.25, 0.25, 0.25], ["Ag", "4a", 0, 0, 0], ["Lu", "4b", 0.5, 0.5, 0.5], ["Br", "24e", 0.2542, 0, 0]], "relaxed_in": "r²SCAN+rVV10", "starting_structure": "a guess, made by putting other elements into another crystal's structure, and relaxing or resizing it with learned potentials"}, "values": {"electron_mass_mₑ": 0.29, "electron_density_of_states_mass_mₑ": 0.28, "effective_density_of_conduction_states_at_300_K_per_cm3": 3.8e+18, "conduction_bottom_at": "Γ", "distance_to_the_next_conduction_band_eV": 0.8, "hole_mass_mₑ": 0.86, "hole_density_of_states_mass_mₑ": 7.0, "effective_density_of_valence_states_at_300_K_per_cm3": 4.6e+20, "valence_top_at": "L", "distance_to_the_next_valence_band_eV": 0.0}, "ground_state": {"method": "r²SCAN+rVV10", "program": "dft", "energy_above_hull_meV_per_atom": 0, "magnetic_order": "none"}, "notes_on_the_results": {"notes": ["Two bands meet at the valence top, to within 5 meV."]}, "run_times": {"this_property": ["r²SCAN+rVV10 single point with band energies, 2 runs (10 atoms, 3×3×3 k-mesh): 11 s (bands at 16 k-points) and 11 s (bands at 1 k-point) on 4 vCPUs (Intel Xeon).", "r²SCAN+rVV10 single point with band energies, 5 runs (10 atoms, 3×3×3 k-mesh): from 6 s (bands at 96 k-points) to 23 s (bands at 320 k-points) on 16 vCPUs, summing to 66 s.", "BoltzTraP2, band interpolation and Boltzmann transport (10 atoms, 3 bands, 466 irreducible k-points): 11 s on 4 vCPUs (Intel Xeon).", "Together these used 20 vCPU-minutes."]}}